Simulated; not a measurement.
{"formula": "Y3Sc3IrSi2", "space_group": "P-62m", "property": "orbital make-up of the electronic states", "method": {"name": "r²SCAN, with Löwdin's projections of the states", "program": "our DFT code", "known_error": "In our tests on 61 crystals, our DFT code and VASP agreed within 0.05 eV on a centre and 1 point on a share nine times in ten, but another choice of orbitals often changes a share by 10 to 60% of itself, and typically moves a centre by 0.1 eV, or by 0.3 for an early metal's d and 0.7 for a metal's p."}, "notes": ["Our DFT code projects the states on free atoms' orbitals, made orthogonal by Löwdin's method, and our own script averages over energy, so counts and shares are approximate.", "A shell's centre is the mean energy of the middle 80% of its filled states, over all its element's atoms, and its marks are the means around their 10% and 90% points. Its count includes its share of the bonds, so a formally empty shell has one too.", "Energies are from the Fermi level, and states are counted down to −12 eV, or −17 for Y 4d, Sc 3d and Si 3p. A shell may have gaps between its marks, so its centre is a mean and needn't be a level. Weight in a distant band can pull a mark far out, and the centre too.", "Densities of states are of both spins, and are converged to about 5%, except beside narrow peaks and in dips. Those at the Fermi level are averaged over about 0.1 eV, so beside a steep edge they take in its tail.", "The rest of the states lies in shells that aren't named, such as most elements' outer s, or in no orbital, as between the atoms. Most metals' empty p shells aren't projected on, so their neighbours' counts and shares take in part of that weight.", "The d shells of Y and Sc are wide enough to take in part of the neighbours' states, so their weight in the filled states and at the Fermi level can be too high.", "These states are calculated without spin–orbit coupling, which would split Ir 5d."], "caution": "The crystal's structure or ground state is in some doubt; see the notes after the results.", "structure": {"cell": {"a": 7.475, "c": 4.204}, "sites": [["Y", "3f", 0.4118, 0, 0], ["Sc", "3g", 0.7584, 0, 0.5], ["Ir", "1a", 0, 0, 0], ["Si", "2d", "1/3", "2/3", 0.5]], "relaxed_in": "r²SCAN", "starting_structure": "a guess, made by putting other elements into another crystal's structure, and relaxing or resizing it with learned potentials"}, "values": {"filled_shells": {"Y 4d": {"electrons_per_atom": 2.1, "centre_eV": -1.97, "lower_mark_eV": -5.3, "upper_mark_eV": -0.4}, "Sc 3d": {"electrons_per_atom": 1.7, "centre_eV": -1.88, "lower_mark_eV": -4.0, "upper_mark_eV": -0.3}, "Ir 5d": {"electrons_per_atom": 8.0, "centre_eV": -3.05, "lower_mark_eV": -3.6, "upper_mark_eV": -2.4}, "Si 3p": {"electrons_per_atom": 3.4, "centre_eV": -2.27, "lower_mark_eV": -3.6, "upper_mark_eV": -1.0}}, "states_at_the_fermi_level_per_eV_per_atom": 0.68, "mean_states_per_eV_per_atom_in_ranges_from_the_fermi_level": {"−1.5 to 0 eV": 0.57, "−0.3 to 0 eV": 0.51, "0 to 0.3 eV": 1.06, "0 to 1.5 eV": 1.01}, "shares_at_the_fermi_level_percent": {"Sc 3d": 43, "Y 4d": 36, "Ir 5d": 6, "Si 3p": 5, "the rest": 11}, "states_at_the_fermi_level_per_eV_per_atom_of_its_element": {"Y 4d": 0.73, "Sc 3d": 0.87, "Ir 5d": 0.34, "Si 3p": 0.14}}, "ground_state": {"method": "r²SCAN", "program": "our DFT code", "energy_above_hull_meV_per_atom": 0, "magnetic_order": "ferromagnetic"}, "notes_on_the_results": {"notes": ["Within 1.5 eV of the Fermi level the density of states, per eV and atom and averaged over about 0.1 eV, is highest (1.40) at +0.70 eV. It stays above half of that from +0.03 to +1.13 eV. Within 1.5 eV of the Fermi level it is lowest (0.25) at −1.30 eV.", "The remaining notes are on the crystal's structure and ground state.", "DFT often gives a metal weak moments that the real one lacks, so this one's may not be real."]}, "run_times": {"this_property": ["Our DFT code, r²SCAN single point with density of states (9 atoms, 324 k-points, 1,600-point k-mesh for the density of states, spin-polarised): 54 s on 16 vCPUs (AMD EPYC)."]}}